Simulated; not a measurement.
{"reaction": "Ta(CH3O)5 + Cl → Ta(CH3O)4(HCHO) + HCl", "what": "Abstraction in the gas: Cl takes H from C.", "about": "One reaction of two uncharged molecules in the gas. The first is a precursor for atomic layer or chemical vapour deposition, a fragment of one or the product of its earlier exchanges, and the other a co-reactant, etchant, by-product or radical that it may meet. Such reactions run where doses overlap, and are only analogues of those on a surface. The reaction was listed by rule, so the same pair may react faster in another way, and its molecules may never have been made. Each is taken as a monomer, though some, such as BH3 and many of Al's, dimerise. Formulas show which atoms are joined, and no multiple bonds.", "method": {"program": "PySCF 2.15.1, in Gaussian basis sets with density fitting. Elements beyond Kr have scalar-relativistic core potentials, and lighter ones no relativity.", "search": "The learned potential OrbMol-v2 searched each molecule's shapes, conformers and spins. It sought the path from random guesses with the bonds half made, and by drawing the free molecules together, and followed each saddle down on both sides. Isomers of one complex are taken to interconvert freely.", "structures": "The lowest few forms of each molecule and the lowest path's saddles were relaxed in ωB97X-D3(BJ), in def2-TZVP with def2-SVP on C and H. So were that path's intermediates, and the reactants' complex and the deepest one where the potential binds them by over 34 kJ/mol, in one whole spin. That functional also gave the harmonic vibrations (by finite differences), the dipoles, the Mayer bond orders and the Hirshfeld charges, whose free atoms are spherical, spin-restricted Hartree–Fock ones.", "energies": "Single points on those structures in def2-TZVPD, with no counterpoise correction. ωB97M-V is the main method, and each molecule has the spin that is lowest in it. Open shells are unrestricted, and so is a singlet saddle, pair's complex or molecule with a partly filled d shell, where ωB97X-D3(BJ) finds that lower. Those states were tested for stability only in that functional, from which the others start. The d⁰ molecules of Cr, Ru and Os were tested too, unless a doubt says otherwise, but are taken as open shells only where all four functionals prefer that by 8 kJ/mol or more, since exact exchange favours it. Other singlet molecules are restricted and untested. r²SCAN has no exact exchange, and usually puts barriers too low. Spin–orbit coupling is left out, but for the levels of free O, OH and halogen atoms, which are from separate first-order PBE0 runs in our DFT code.", "thermal_terms": "Ideal gases at 1 bar, of rigid rotors with unscaled harmonic vibrations, each in one conformer. The entropy of modes under about 100 cm⁻¹ is damped by Grimme's formula. All the methods share these terms.", "rates": "Transition-state theory from the free reactants over each saddle, with Eckart's tunnelling. That is in series with their meeting, as hard spheres 5 Å across, and with the products' parting, by detailed balance with such a meeting (or for a single product, with its falling apart at kT/h). They're forward rates, in the limit of high pressure, with any complex in a steady state. An error of 10 kJ/mol changes one eightfold at 300 °C. The shared entropies' error can be tenfold too, and isn't in the spread."}, "known_errors": ["Against measurements on small molecules, ωB97M-V missed three of our five marks. Its reaction enthalpies are off by 7 kJ/mol on average (8%) in 27 cases with no transition metal, which passed, and by 20 (24%) in 14 with one, which missed. Its 16 rates of abstraction are off threefold on average, which passed. Its 12 other rates are off twentyfold, and their changes between like cases by 106%, which missed. The worst are its only two of transition metals: Ti(NMe2)4 with NH3 is ten million times too slow, for no known reason, and Fe(CO)4 with H2, which changes spin, 20,000 times too fast. Its 20 activation energies are off by 7 kJ/mol (42%), which missed. In that order CCSD(T), which lacks that Ti case, is off by 6%, 16%, elevenfold, eightfold and 21%. Four more cases have no calculated rate. Nearly all the rates are of silanes and germanes, and none is of Mo, W, Ru, Rh or Ir, nor of an exchange between centres, a silylation, an addition to an oxo or a transfer of O.", "In 47 random cases with a rate, most of them small, a separate search from other random starts gave one over ten times higher in 1 (2%), by 300,000 times, and over ten times lower in 2.", "DFT refines only the potential's lowest saddle for a stage, unless that fails. "], "molecules": {"Ta(CH3O)5": {"spin": "singlet", "reacting_bonds": ["C–H 1.10 Å, order 0.96"], "charges_e": ["Ta +0.87", "C -0.03"], "dipole_D": 1.15, "symmetry_number": 1}, "Cl": {"spin": "doublet", "dipole_D": 0.0, "symmetry_number": 1}, "Ta(CH3O)4(HCHO)": {"spin": "doublet", "charges_e": ["Ta +0.88"], "dipole_D": 0.64, "symmetry_number": 1}, "HCl": {"spin": "singlet", "reacting_bonds": ["Cl–H 1.28 Å, order 0.99"], "charges_e": ["Cl -0.13"], "dipole_D": 1.26, "symmetry_number": 1}}, "reaction_enthalpy_at_298_K_kJ_mol": {"ωB97M-V": -40.5, "PW6B95-D3(BJ)": -44.3, "PBE0-D3(BJ)": -47.5, "r²SCAN-D4": -58.3, "range": "17.8 kJ/mol, 37% of their mean size", "signs": "agree"}, "of_which_zero_point_kJ_mol": -20.3, "reaction_entropy_at_298_K_J_mol_K": 29.2, "ωB97M-V_reaction_free_energy_at_1_bar_kJ_mol": {"100 °C": -51.4, "200 °C": -54.6, "300 °C": -57.9, "400 °C": -61.2}, "paths": [{"whole_spin": "doublet", "tries": 88, "path": "The lowest found. A lower one may exist.", "stages": [{"no_barrier": "On the potential the free reactants can fall together into the products' complex with no barrier. ωB97X-D3(BJ) single points at 20 places on that approach, from +6 to -60 kJ/mol over those molecules in their lowest spins, show none over 4 kJ/mol, though one between two of them wouldn't show, and that functional and basis tend to bind more than ωB97M-V does."}], "lowest_complexes_found": [{"what": "the reactants' complex", "enthalpy_over_the_free_reactants_at_298_K_kJ_mol": {"ωB97M-V": -88.8, "PW6B95-D3(BJ)": -97.8, "PBE0-D3(BJ)": -97.3, "r²SCAN-D4": -115.4, "range": "26.6 kJ/mol, 27% of their mean size", "signs": "agree"}, "entropy_at_298_K_J_mol_K": -122.2, "parting": ["C–H 1.10 Å, order 0.96"], "forming": ["Cl–H 2.75 Å, order 0.00"], "other_bonds_between_the_two": ["Ta–Cl 2.44 Å, order 0.86"], "charge_on_the_first_reactants_atoms_e": 0.27, "spin_on_them": 0.96}]}], "rates": {"no_saddle": "The methods enter only by the reaction's free energy, so their agreement says nothing of the rate's error.", "°C": [100, 200, 300, 400], "log10_rate_constant_cm3_per_molecule_and_s": {"hard spheres": [-9.4, -9.4, -9.3, -9.3]}, "ωB97M-V_log10_chance_per_collision": [0.0, 0.0, 0.0, 0.0], "ωB97M-V_limited_at_300_°C_by": "the reactants' meeting, so this is only a ceiling, and the need to line up can make the real rate far lower"}, "run_times": ["search over shapes, conformers and spins, with the learned potential OrbMol-v2, 2 runs (25 to 26 atoms): 161 to 218 s each on 16 vCPUs (AMD EPYC).", "ωB97X-D3(BJ) relaxations and vibrations, and single points in four functionals, in PySCF, 2 runs (25 to 26 atoms): 2,160 to 6,049 s each on 16 vCPUs (AMD EPYC).", "ωB97X-D3(BJ) relaxations and vibrations, and single points in four functionals, in PySCF, 2 runs (1 to 2 atoms): 4 to 8 s each on 4 vCPUs (AMD EPYC).", "search over shapes, conformers and spins, with the learned potential OrbMol-v2 (2 atoms): 10 s on 4 vCPUs (AMD EPYC).", "search for a reaction's path, with the learned potential OrbMol-v2 (27 atoms): 622 s on 16 vCPUs (Intel Xeon).", "ωB97X-D3(BJ) single points along a path, in PySCF (27 atoms): 2,710 s on 16 vCPUs (AMD EPYC).", "ωB97X-D3(BJ) relaxation of a complex, its vibrations, and single points in four functionals, in PySCF (27 atoms): 8,226 s on 16 vCPUs (AMD EPYC)."]}